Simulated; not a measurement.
{"series": "Pairs of Al on a site of Ga with a defect between the sites in wurtzite GaN, at the charge +1", "what_changes": "the partner", "about": "These values are gathered from the members' own records, and the series may have further members that aren't given here. A pair of members is compared in the methods that have both. The methods disagree on it if two put it in opposite orders, each by more than any stated margin, and it's otherwise too close to tell if one is within that margin. Signs are counted likewise. A percentage is null where the mean size is within the margin. Agreement between methods doesn't show that they're right.", "quantities": [{"quantity": "the relaxation volume with the Fermi level tied to the conduction band's edge, in Å³", "methods_and_checks": ["Plane-wave PAW DFT, from supercells' stresses, with each method on its own lattice. Against measurements, and as a share of their mean size, HSE06 missed the volumes of 12 dopants in Si, Ge, GaAs and diamond by 20% on average, the pressure shifts of 16 levels in Si, Ge, GaAs and InP by 19%, and the traceless dipoles of 6 defects in Si and diamond by 26%, with every clear sign right. Most of those levels' shifts are largely the band's own. No other host was checked, and so no oxide or nitride."], "members": [{"member": "an interstitial F", "HSE06": 15.4, "DD-r²SCAN": 15.1, "r²SCAN": 15.3}, {"member": "an interstitial H", "HSE06": 11.1, "DD-r²SCAN": 10.9, "r²SCAN": 11.0}, {"member": "an interstitial N", "HSE06": 17.0, "DD-r²SCAN": 16.8, "r²SCAN": 16.8}], "agreement": {"margin": 0.7, "all methods": {"on_each_member's_sign": {"agree": 3, "disagree": 0}, "on_each_pair's_order": {"agree": 3, "disagree": 0}}, "DD-r²SCAN against HSE06": {"on_each_member's_sign": {"agree": 3, "disagree": 0}, "on_each_pair's_order": {"agree": 3, "disagree": 0}, "mean_difference": -0.233, "mean_absolute_difference_as_percent_of_the_mean_size": 1.6, "mean_absolute_difference_in_changes_between_members_as_percent_of_their_mean_size": 1.7}, "r²SCAN against HSE06": {"on_each_member's_sign": {"agree": 3, "disagree": 0}, "on_each_pair's_order": {"agree": 3, "disagree": 0}, "mean_difference": -0.133, "mean_absolute_difference_as_percent_of_the_mean_size": 0.9, "mean_absolute_difference_in_changes_between_members_as_percent_of_their_mean_size": 1.7}}}]}